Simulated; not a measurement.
{"formula": "FrK3Se2", "space_group": "Pmc2_1", "property": "orbital make-up of the electronic states", "method": {"name": "r²SCAN+rVV10, with Löwdin's projections of the states", "program": "our DFT code", "known_error": "In our tests on 61 crystals, our DFT code and VASP agreed within 0.05 eV on a centre and 1 point on a share nine times in ten, but another choice of orbitals often changes a share by 10 to 60% of itself, and typically moves a centre by 0.1 eV, or by 0.3 for an early metal's d and 0.7 for a metal's p."}, "notes": ["Our DFT code projects the states on free atoms' orbitals, made orthogonal by Löwdin's method, and our own script averages over energy, so counts and shares are approximate.", "A shell's centre is the mean energy of the middle 80% of its filled states, over all its element's atoms, and its marks are the means around their 10% and 90% points. Its count includes its share of the bonds, so a formally empty shell has one too.", "Energies are from the valence-band top, and states are counted down to −17 eV. A shell may have gaps between its marks, so its centre is a mean and needn't be a level. Weight in a distant band can pull a mark far out, and the centre too.", "The shares of the highest filled and the lowest empty state are means over any states that are degenerate with them. Those within 0.3 eV can differ, since a flatter band nearby can outweigh that state.", "These states are calculated without spin–orbit coupling, which would split Se 4p.", "The remaining notes are on the crystal's structure and ground state.", "Nearly all the compounds of Fr from which the hull is built are copies of like elements' compounds, so a missing competing phase is likelier than usual.", "The gap in r²SCAN+rVV10 is typically 20 to 30% too narrow, by our tests."], "caution": "Some of these results are doubtful; see the notes after them.", "structure": {"cell": {"a": 5.232, "b": 9.75, "c": 8.52}, "sites": [["Fr", "2a", 0, 0.0655, 0], ["K", "2a", 0, 0.3293, 0.3735], ["K", "2b", 0.5, 0.1768, 0.6733], ["K", "2b", 0.5, 0.4327, 0.0454], ["Se", "2a", 0, 0.3642, 0.7531], ["Se", "2b", 0.5, 0.1544, 0.2859]], "relaxed_in": "r²SCAN+rVV10", "starting_structure": "a guess, made by putting other elements into another crystal's structure, with its cell estimated from like compounds, by learned potentials and a fit to DFT's volumes"}, "values": {"filled_shells": {"K 3p": {"electrons_per_atom": 6.0, "centre_eV": -13.61, "lower_mark_eV": -14.0, "upper_mark_eV": -13.2}, "Se 4p": {"electrons_per_atom": 5.4, "centre_eV": -0.46, "lower_mark_eV": -0.9, "upper_mark_eV": -0.2}}, "shares_within_0.3_eV_of_the_valence_band_top_percent": {"Se 4p": 94, "the rest": 6}, "shares_within_0.3_eV_of_the_conduction_band_bottom_percent": {"Se 4p": 4, "the rest": 96}, "shares_of_the_highest_filled_state_percent": {"Se 4p": 93, "the rest": 7}, "shares_of_the_lowest_empty_state_percent": {"the rest": 100}}, "ground_state": {"method": "r²SCAN+rVV10", "program": "our DFT code", "energy_above_hull_meV_per_atom": 17, "magnetic_order": "none"}, "notes_on_the_results": {"notes": ["The highest energy at which K 3p holds most of the states is −13.16 eV, and the next band begins 2.45 eV above that.", "The rest of the states lies in shells that aren't named, such as most elements' outer s, or in no orbital, as between the atoms. At the conduction-band bottom it is so large that the named shells are a poor description. Most metals' empty p shells aren't projected on, so their neighbours' counts and shares take in part of that weight."]}, "run_times": {"this_property": ["Our DFT code, r²SCAN+rVV10 single point with density of states (12 atoms, 45 k-points, 462-point k-mesh for the density of states): 87 s on 16 vCPUs (Intel Xeon)."]}}